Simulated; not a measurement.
{"material": "Fm-3m LiH(100) on F-43m CuI(100)", "family": "junctions of semiconductors and insulators", "design": {"substrate": "CuI", "film": "LiH", "fit": 1}, "method": "One abrupt interface between two stoichiometric slabs in vacuum, at 0 K, with the film strained to the substrate. Indices are on the axes of each space group's standard setting. Each crystal was relaxed beforehand in r²SCAN+rVV10 in VASP. The learned potential PET-MAD ranked its faces and endings, and with D3 chose the arrangement, and but for magnetic metals and some other magnets set the film's thinning and inner displacements and each slab's far face, which DFT holds as they are. r²SCAN+rVV10 in our DFT code (PAW, 480 eV, dipole correction) relaxed up to 6 Å on each side of the interface, and the same atoms of each slab alone, for up to three pairs of endings. The values are those of the pair with the highest work of separation less the cost of its two cuts, which is the potential's less what the bare slabs gain in DFT. Band edges are those of the unstrained bulk crystals in HSE06, plus any spin–orbit shift from r²SCAN in VASP, lined up by the atoms' potentials in each slab's middle, and followed to the interface along any field there.", "check_against_measurements": {"summary": "The valence offsets were compared with published measurements on 103 pairs, whatever face was measured, and the conduction offsets on 40, many of them derived from measured gaps. They were 0.91 and 0.93 eV off (root mean square). Half of the valence offsets were within 0.38 eV, but 19 missed by over 1 eV, and the worst by 3.9 eV. Sorted afterwards, those with a face that is said to be made neutral by a partly filled plane, or with a warning of a field, did no better than predicting no change, and those with a gap of over 6 eV were about 1.2 eV off. The work and the dipole are unchecked. About a fifth of the library was added after this comparison: most of its magnets, ordered alloys and semimetals, every crystal of over 24 atoms, and those with Pr, Nd or a noble gas.", "properties": {"valence offset": {"bar": "missed, with a mean error in a change of 0.92 eV, against a bar of 0.35 and 1.76 for predicting no change", "least_change_taken_as_resolved": "0.95 eV"}, "conduction offset": {"bar": "missed, with a mean error in a change of 0.70 eV, against a bar of 0.35 and 1.42 for predicting no change", "least_change_taken_as_resolved": "0.95 eV"}}}, "known_limit": "Our DFT code often warns that a k-mesh, which is shifted off Γ, lacks the crystal's symmetry. For 107 bulk crystals with that warning, the HSE06 gaps were within 0.1 eV of VASP's. Its effect on the slabs is untested.", "warnings": ["Nothing tests how far the two crystals would react in time, or whether this interface could be grown. Other faces, endings or oxygen contents can give very different values."], "caution": "Some of these results are doubtful; see the notes after them.", "substrate": {"formula": "CuI", "space_group": "F-43m", "lattice_lengths_A": [5.985, 5.985, 5.985], "face": "(100)", "cells_in_the_ending": 2, "outer_planes_before_relaxing": "Cu, I₂ at 1.5 Å, Cu₂ at 3.0 Å", "on_the_relaxed_bare_face": "each element's outermost atom lies at a depth of 0.0 Å for I and 0.8 Å for Cu", "hse06_gap_eV": 2.56, "r2scan_rvv10_gap_without_spin_orbit_coupling_eV": 1.67, "spin_orbit_coupling_included": true, "bare_ionisation_energy_eV": 5.76, "bare_electron_affinity_eV": 3.21}, "film": {"formula": "LiH", "space_group": "Fm-3m", "lattice_lengths_A": [3.991, 3.991, 3.991], "face": "(100)", "cells_in_the_ending": 1, "outer_planes_before_relaxing": "LiH, LiH at 2.0 Å", "on_the_relaxed_bare_face": "each element's outermost atom lies at a depth of 0.0 Å for H and 0.0 Å for Li", "note": "The lattice lengths are the unstrained crystal's, and the bare levels the strained film's.", "hse06_gap_eV": 3.96, "r2scan_rvv10_gap_without_spin_orbit_coupling_eV": 3.59, "spin_orbit_coupling_included": false, "bare_ionisation_energy_eV": 5.19, "bare_electron_affinity_eV": 1.23}, "fit": "9 cells of LiH(100) on 4 of CuI(100), with [01-1] along [01-1], in 71.6 Å² and 218 atoms; the film is strained by +0.0% and +0.0% in the plane and +0.2% along its normal", "values": {"valence_offset_eV": -1.1, "conduction_offset_eV": 0.31, "work_of_separation_J_per_m2": 0.45, "shortest_distance_across_A": 1.58, "interface_dipole_eV": -1.67, "alignment": "straddling (type I), with the lower conduction edge in CuI and the higher valence edge in CuI"}, "standard_errors": {}, "definitions": {"valence_offset_eV": "The film's valence edge less the substrate's.", "conduction_offset_eV": "The film's conduction edge less the substrate's.", "work_of_separation_J_per_m2": "The energy to part the interface into two relaxed slabs, with the film still strained.", "shortest_distance_across_A": "The shortest distance between an atom of the substrate and one of the film.", "interface_dipole_eV": "How far joining raises the film's levels against the substrate's, from where a common vacuum level puts them."}, "search": ["the learned potential PET-MAD, with D3's dispersion, relaxed 32 placings of 2 pairs of endings, and has a work of separation of 0.55 J/m² for this one", "CuI(100) is made neutral by a partly filled outer plane, and ends, before relaxing and in 2 cells of its face, in Cu, I₂ at 1.5 Å, Cu₂ at 3.0 Å", "LiH ends, before relaxing and in one cell of its face, in LiH, LiH at 2.0 Å"], "other_endings": ["in the same DFT with CuI ending in I, Cu₂ at 1.5 Å, I₂ at 3.0 Å, which ranks 0.50 J/m² behind: valence offset +0.96 eV, conduction offset +2.37 eV, dipole +0.07 eV and work of separation 0.11 J/m², with a bare ionisation energy of 6.08 eV for CuI and H–I nearest across (its joined cell's furthest atom, of Cu, moved 0.90 Å; less sure, for a slab that may have changed form)"], "bonding": "shortest distance across 1.58 Å (H–Cu, the film's atom first); contacts within 1.17 times their covalent radii and 0.7 Å of both atoms' shortest: H–Cu 2.8 per nm² at 1.58 Å, Li–I 1.4 per nm² at 3.07 Å", "structure": {"cell_A": [[0.0, 8.464, 0.0], [-8.464, 0.0, 0.0], [0.0, 0.0, 50.4]], "symbols": "Cu I I Cu Cu I I Cu Cu I I Cu Cu I I Cu Cu I I Cu Cu I I Cu Cu I I Cu Cu I I Cu Cu I I Cu Cu I I Cu Cu I I Cu Cu I I Cu Cu I I Cu Cu I I Cu Li H Li H Li H Li H Li H Li H Li H Li H Li H Li H Li H Li H Li H Li H Li H Li H Li H Li H Li H Li H Li H Li H Li H Li H Li H Li H Li H Li H Li H Li H Li H Li H Li H Li H Li H Li H Li H Li H Li H Li H Li H Li H Li H Li H Li H Li H Li H Li H Li H Li H Li H Li H Li H Li H Li H Li H Li H Li H Li H Li H Li H Li H Li H Li H Li H Li H Li H Li H Li H Li H Li H Li H Li H Li H Li H Li H Li H Li H Li H Li H Li H", "substrate_atoms": 56, "positions_from_the_learned_potential_A": [[-6.36, 2.87, 7.53], [-0.12, 2.04, 6.72], [-8.35, 6.28, 6.74], [-4.26, 4.16, 8.23], [-8.44, 4.15, 8.22], [-6.35, 4.22, 9.88], [-2.12, 4.22, 9.82], [-6.35, 2.12, 11.35], [-6.35, 6.35, 11.35], [-0.0, 2.12, 12.85], [-0.0, 6.35, 12.85], [-4.23, 4.23, 14.34], [0.0, 4.23, 14.34], [-6.35, 4.23, 15.84], [-2.12, 4.23, 15.84], [-2.12, 6.35, 17.33], [-2.12, 2.12, 17.33], [0.0, 2.12, 18.83], [0.0, 6.35, 18.83], [-4.23, 4.23, 20.33], [0.0, 4.23, 20.33], [-6.35, 4.25, 21.83], [-2.11, 4.27, 21.81], [-2.09, 6.34, 23.35], [-2.14, 2.12, 23.2], [-0.08, 1.74, 24.74], [-8.44, 6.11, 24.88], [-7.92, 3.85, 25.96], [-2.12, 7.1, 7.53], [-4.35, 6.28, 6.72], [-4.12, 2.05, 6.74], [-0.03, 8.39, 8.23], [-4.21, 8.39, 8.22], [-2.12, 8.46, 9.88], [-6.35, 8.45, 9.82], [-2.12, 6.35, 11.35], [-2.12, 2.12, 11.35], [-4.23, 6.35, 12.85], [-4.23, 2.12, 12.85], [0.0, 0.0, 14.34], [-4.23, 0.0, 14.34], [-2.12, 0.0, 15.84], [-6.35, 0.0, 15.84], [-6.35, 2.12, 17.33], [-6.35, 6.35, 17.33], [-4.23, 6.35, 18.83], [-4.23, 2.12, 18.83], [0.0, 0.0, 20.33], [-4.23, 0.0, 20.33], [-2.12, 8.43, 21.81], [-6.34, 0.01, 21.83], [-6.38, 2.13, 23.36], [-6.32, 6.36, 23.34], [-4.21, 6.61, 24.88], [-4.2, 2.52, 24.73], [-4.63, 0.4, 26.0], [-3.41, 4.97, 43.61], [-2.0, 6.38, 43.68], [-2.0, 6.38, 41.69], [-3.41, 4.97, 41.69], [-0.59, 7.79, 39.71], [-2.0, 6.38, 39.71], [-2.0, 6.38, 37.71], [-3.41, 7.79, 37.71], [-3.41, 4.97, 35.71], [-2.0, 6.38, 35.71], [-2.0, 6.38, 33.71], [-0.59, 4.97, 33.71], [-3.41, 4.95, 31.74], [-2.0, 6.38, 31.76], [-2.0, 6.38, 29.78], [-3.39, 4.95, 29.79], [-3.45, 4.97, 27.76], [-2.01, 6.38, 27.87], [-3.41, 7.79, 43.61], [-2.0, 0.74, 43.68], [-2.0, 0.74, 41.69], [-3.41, 7.79, 41.69], [-0.59, 2.15, 39.71], [-2.0, 0.74, 39.71], [-2.0, 0.74, 37.71], [-3.41, 2.15, 37.71], [-3.41, 7.79, 35.71], [-2.0, 0.74, 35.71], [-2.0, 0.74, 33.71], [-0.59, 7.79, 33.71], [-3.4, 7.78, 31.75], [-2.0, 0.74, 31.74], [-2.01, 0.74, 29.72], [-3.42, 7.81, 29.79], [-3.36, 7.66, 27.84], [-2.02, 0.71, 27.79], [-3.41, 2.14, 43.61], [-2.0, 3.56, 43.68], [-2.0, 3.56, 41.69], [-3.41, 2.15, 41.69], [-0.59, 4.97, 39.71], [-2.0, 3.56, 39.71], [-2.0, 3.56, 37.71], [-3.41, 4.97, 37.71], [-3.41, 2.15, 35.71], [-2.0, 3.56, 35.71], [-2.0, 3.56, 33.71], [-0.59, 2.15, 33.71], [-3.4, 2.15, 31.74], [-1.99, 3.55, 31.74], [-2.0, 3.56, 29.72], [-3.42, 2.11, 29.73], [-3.36, 2.23, 27.66], [-1.99, 3.58, 27.77], [-0.59, 4.97, 43.61], [-7.64, 6.38, 43.68], [-7.65, 6.38, 41.69], [-0.59, 4.97, 41.69], [-6.23, 7.79, 39.71], [-7.64, 6.38, 39.71], [-7.64, 6.38, 37.71], [-0.59, 7.79, 37.71], [-0.59, 4.97, 35.71], [-7.64, 6.38, 35.71], [-7.64, 6.38, 33.71], [-6.23, 4.97, 33.71], [-0.6, 4.97, 31.75], [-7.64, 6.38, 31.76], [-7.66, 6.38, 29.8], [-0.58, 4.94, 29.78], [-0.66, 5.1, 27.82], [-7.62, 6.4, 27.97], [-0.59, 7.79, 43.61], [-7.64, 0.74, 43.68], [-7.65, 0.74, 41.69], [-0.59, 7.79, 41.69], [-6.23, 2.15, 39.71], [-7.64, 0.74, 39.71], [-7.64, 0.74, 37.71], [-0.59, 2.15, 37.71], [-0.59, 7.79, 35.71], [-7.64, 0.74, 35.71], [-7.64, 0.74, 33.71], [-6.23, 7.79, 33.71], [-0.6, 7.8, 31.73], [-7.64, 0.75, 31.75], [-7.65, 0.75, 29.73], [-0.6, 7.8, 29.79], [-0.57, 7.78, 27.74], [-7.64, 0.72, 27.84], [-0.59, 2.14, 43.61], [-7.64, 3.56, 43.68], [-7.65, 3.56, 41.69], [-0.59, 2.15, 41.69], [-6.23, 4.97, 39.71], [-7.64, 3.56, 39.71], [-7.64, 3.56, 37.71], [-0.59, 4.97, 37.71], [-0.59, 2.15, 35.71], [-7.64, 3.56, 35.71], [-7.64, 3.56, 33.71], [-6.23, 2.15, 33.71], [-0.6, 2.14, 31.74], [-7.64, 3.55, 31.75], [-7.65, 3.56, 29.85], [-0.57, 2.18, 29.73], [-0.65, 2.07, 27.68], [-7.56, 3.67, 27.48], [-6.23, 4.97, 43.61], [-4.82, 6.38, 43.68], [-4.82, 6.38, 41.69], [-6.23, 4.97, 41.69], [-3.41, 7.79, 39.71], [-4.82, 6.38, 39.71], [-4.82, 6.38, 37.71], [-6.23, 7.79, 37.71], [-6.23, 4.97, 35.71], [-4.82, 6.38, 35.71], [-4.82, 6.38, 33.71], [-3.41, 4.97, 33.71], [-6.23, 4.96, 31.75], [-4.82, 6.38, 31.76], [-4.82, 6.36, 29.81], [-6.26, 4.92, 29.8], [-6.17, 5.04, 27.83], [-4.84, 6.34, 28.0], [-6.23, 7.79, 43.61], [-4.82, 0.74, 43.68], [-4.82, 0.74, 41.69], [-6.23, 7.79, 41.69], [-3.41, 2.15, 39.71], [-4.82, 0.74, 39.71], [-4.82, 0.74, 37.71], [-6.23, 2.15, 37.71], [-6.23, 7.79, 35.71], [-4.82, 0.74, 35.71], [-4.82, 0.74, 33.71], [-3.41, 7.79, 33.71], [-6.25, 7.79, 31.75], [-4.82, 0.74, 31.75], [-4.83, 0.74, 29.85], [-6.21, 7.82, 29.81], [-6.29, 7.7, 27.86], [-4.9, 0.6, 27.54], [-6.23, 2.14, 43.61], [-4.82, 3.56, 43.68], [-4.82, 3.56, 41.69], [-6.23, 2.15, 41.69], [-3.41, 4.97, 39.71], [-4.82, 3.56, 39.71], [-4.82, 3.56, 37.71], [-6.23, 4.97, 37.71], [-6.23, 2.15, 35.71], [-4.82, 3.56, 35.71], [-4.82, 3.56, 33.71], [-3.41, 2.15, 33.71], [-6.23, 2.14, 31.75], [-4.82, 3.54, 31.75], [-4.82, 3.54, 29.73], [-6.23, 2.14, 29.72], [-6.24, 2.14, 27.64], [-4.82, 3.56, 27.86]], "relaxed_positions_A": [[-6.36, 2.87, 7.53], [-0.12, 2.04, 6.72], [-8.35, 6.28, 6.74], [-4.26, 4.16, 8.23], [-8.44, 4.15, 8.22], [-6.35, 4.22, 9.88], [-2.12, 4.22, 9.82], [-6.35, 2.12, 11.35], [-6.35, 6.35, 11.35], [0.0, 2.12, 12.85], [0.0, 6.35, 12.85], [-4.23, 4.23, 14.34], [0.0, 4.23, 14.34], [-6.35, 4.23, 15.84], [-2.12, 4.23, 15.84], [-2.12, 6.35, 17.33], [-2.12, 2.12, 17.33], [0.0, 2.12, 18.83], [0.0, 6.35, 18.83], [-4.23, 4.23, 20.33], [0.0, 4.23, 20.33], [-6.35, 4.25, 21.82], [-2.11, 4.28, 21.79], [-2.1, 6.35, 23.34], [-2.12, 2.12, 23.17], [-0.06, 1.74, 24.7], [-8.45, 6.12, 24.86], [-7.95, 3.85, 25.93], [-2.12, 7.1, 7.53], [-4.35, 6.28, 6.72], [-4.12, 2.05, 6.74], [-0.03, 8.39, 8.23], [-4.21, 8.39, 8.22], [-2.12, 8.46, 9.88], [-6.35, 8.45, 9.82], [-2.12, 6.35, 11.35], [-2.12, 2.12, 11.35], [-4.23, 6.35, 12.85], [-4.23, 2.12, 12.85], [0.0, 0.0, 14.34], [-4.23, 0.0, 14.34], [-2.12, 0.0, 15.84], [-6.35, 0.0, 15.84], [-6.35, 2.12, 17.33], [-6.35, 6.35, 17.33], [-4.23, 6.35, 18.83], [-4.23, 2.12, 18.83], [0.0, 0.0, 20.33], [-4.23, 0.0, 20.33], [-2.12, 8.42, 21.79], [-6.34, -0.0, 21.82], [-6.36, 2.13, 23.33], [-6.33, 6.36, 23.34], [-4.21, 6.59, 24.86], [-4.18, 2.51, 24.68], [-4.6, 0.4, 25.96], [-3.42, 4.96, 43.7], [-2.0, 6.37, 43.76], [-2.01, 6.37, 41.78], [-3.41, 4.96, 41.78], [-0.59, 7.78, 39.8], [-2.0, 6.37, 39.8], [-2.0, 6.37, 37.8], [-3.41, 7.78, 37.8], [-3.41, 4.96, 35.8], [-2.0, 6.37, 35.8], [-2.0, 6.37, 33.8], [-0.59, 4.96, 33.8], [-3.41, 4.95, 31.79], [-2.0, 6.37, 31.81], [-2.0, 6.37, 29.82], [-3.4, 4.94, 29.83], [-3.44, 4.97, 27.77], [-2.01, 6.37, 27.88], [-3.42, 7.78, 43.7], [-2.0, 0.73, 43.76], [-2.01, 0.73, 41.78], [-3.41, 7.78, 41.78], [-0.59, 2.14, 39.8], [-2.0, 0.73, 39.8], [-2.0, 0.73, 37.8], [-3.41, 2.14, 37.8], [-3.41, 7.78, 35.8], [-2.0, 0.73, 35.8], [-2.0, 0.73, 33.8], [-0.59, 7.78, 33.8], [-3.4, 7.78, 31.81], [-2.01, 0.74, 31.8], [-2.01, 0.73, 29.76], [-3.43, 7.8, 29.81], [-3.37, 7.65, 27.87], [-2.04, 0.71, 27.78], [-3.42, 2.14, 43.7], [-2.0, 3.55, 43.76], [-2.01, 3.55, 41.78], [-3.41, 2.14, 41.78], [-0.59, 4.96, 39.8], [-2.0, 3.55, 39.8], [-2.0, 3.55, 37.8], [-3.41, 4.96, 37.8], [-3.41, 2.14, 35.8], [-2.0, 3.55, 35.8], [-2.0, 3.55, 33.8], [-0.59, 2.14, 33.8], [-3.41, 2.15, 31.79], [-2.0, 3.54, 31.8], [-2.0, 3.55, 29.76], [-3.43, 2.11, 29.76], [-3.37, 2.21, 27.69], [-1.97, 3.57, 27.77], [-0.59, 4.96, 43.7], [-7.65, 6.37, 43.76], [-7.65, 6.37, 41.78], [-0.59, 4.96, 41.78], [-6.24, 7.78, 39.8], [-7.65, 6.37, 39.8], [-7.65, 6.37, 37.8], [-0.59, 7.78, 37.8], [-0.59, 4.96, 35.8], [-7.65, 6.37, 35.8], [-7.65, 6.37, 33.8], [-6.24, 4.96, 33.8], [-0.6, 4.96, 31.81], [-7.65, 6.37, 31.81], [-7.66, 6.38, 29.83], [-0.58, 4.94, 29.81], [-0.65, 5.09, 27.85], [-7.63, 6.39, 27.98], [-0.59, 7.78, 43.7], [-7.65, 0.73, 43.76], [-7.65, 0.73, 41.78], [-0.59, 7.78, 41.78], [-6.24, 2.14, 39.8], [-7.65, 0.73, 39.8], [-7.65, 0.73, 37.8], [-0.59, 2.14, 37.8], [-0.59, 7.78, 35.8], [-7.65, 0.73, 35.8], [-7.65, 0.73, 33.8], [-6.24, 7.78, 33.8], [-0.59, 7.8, 31.79], [-7.64, 0.74, 31.8], [-7.65, 0.75, 29.76], [-0.61, 7.8, 29.82], [-0.57, 7.77, 27.75], [-7.63, 0.73, 27.84], [-0.59, 2.14, 43.7], [-7.65, 3.55, 43.76], [-7.65, 3.55, 41.78], [-0.59, 2.14, 41.78], [-6.24, 4.96, 39.8], [-7.65, 3.55, 39.8], [-7.65, 3.55, 37.8], [-0.59, 4.96, 37.8], [-0.59, 2.14, 35.8], [-7.65, 3.55, 35.8], [-7.65, 3.55, 33.8], [-6.24, 2.14, 33.8], [-0.6, 2.13, 31.8], [-7.65, 3.54, 31.8], [-7.65, 3.55, 29.89], [-0.58, 2.17, 29.76], [-0.65, 2.06, 27.69], [-7.58, 3.66, 27.46], [-6.24, 4.96, 43.7], [-4.82, 6.37, 43.76], [-4.83, 6.37, 41.78], [-6.23, 4.96, 41.78], [-3.41, 7.78, 39.8], [-4.82, 6.37, 39.8], [-4.82, 6.37, 37.8], [-6.24, 7.78, 37.8], [-6.24, 4.96, 35.8], [-4.82, 6.37, 35.8], [-4.82, 6.37, 33.8], [-3.41, 4.96, 33.8], [-6.23, 4.96, 31.8], [-4.83, 6.37, 31.81], [-4.82, 6.36, 29.83], [-6.26, 4.92, 29.82], [-6.18, 5.04, 27.85], [-4.84, 6.34, 28.0], [-6.24, 7.78, 43.7], [-4.82, 0.73, 43.76], [-4.83, 0.73, 41.78], [-6.23, 7.78, 41.78], [-3.41, 2.14, 39.8], [-4.82, 0.73, 39.8], [-4.82, 0.73, 37.8], [-6.24, 2.14, 37.8], [-6.24, 7.78, 35.8], [-4.82, 0.73, 35.8], [-4.82, 0.73, 33.8], [-3.41, 7.78, 33.8], [-6.25, 7.78, 31.8], [-4.83, 0.73, 31.8], [-4.82, 0.73, 29.89], [-6.21, 7.82, 29.82], [-6.29, 7.7, 27.87], [-4.88, 0.6, 27.51], [-6.24, 2.14, 43.7], [-4.82, 3.55, 43.76], [-4.83, 3.55, 41.78], [-6.23, 2.14, 41.78], [-3.41, 4.96, 39.8], [-4.82, 3.55, 39.8], [-4.82, 3.55, 37.8], [-6.24, 4.96, 37.8], [-6.24, 2.14, 35.8], [-4.82, 3.55, 35.8], [-4.82, 3.55, 33.8], [-3.41, 2.14, 33.8], [-6.24, 2.14, 31.81], [-4.83, 3.54, 31.8], [-4.82, 3.53, 29.76], [-6.24, 2.14, 29.74], [-6.24, 2.14, 27.67], [-4.84, 3.54, 27.86]], "largest_force_eV_per_A": 0.021}, "notes_on_the_results": {"warnings": ["CuI's bare levels, and so the dipole, are those of its partly filled plane, and may be far from a real surface's. So may the line-up, where the crystals hardly bond.", "Alone, the slab of CuI has rearranged, moving an atom of Cu by 2.3 Å. Its bare levels are that slab's, and the work is measured against it."]}, "run_times": ["structure search with the learned potential PET-MAD and D3 (218 atoms): 260 s on 16 vCPUs (AMD EPYC).", "r²SCAN+rVV10 potentials and edges of a bulk crystal in our DFT code, 2 runs (2 atoms): 5 to 13 s each on 16 vCPUs (AMD EPYC, Intel Xeon).", "HSE06 band edges of a bulk crystal in our DFT code, 2 runs (2 atoms): 6 to 7 s each on 16 vCPUs (AMD EPYC, Intel Xeon).", "r²SCAN+rVV10 relaxation of a slab in our DFT code, 5 runs (56 to 218 atoms): 23 to 266 s each on 16 vCPUs (AMD EPYC, Intel Xeon).", "r²SCAN+rVV10 single point of a slab in our DFT code, 5 runs (56 to 218 atoms): 60 to 265 s each on 16 vCPUs (AMD EPYC, Intel Xeon)."]}